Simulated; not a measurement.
{"property": "ideal shear strength", "host": "WC", "host_structure": "WC-type", "load": "shear on (0 0 0 1) along [1 -1 0 0]", "hydrostatic_pressure_GPa": 8, "series": ["The ideal strength of WC-type WC in shear on (0 0 0 1) along [1 -1 0 0], by pressure"], "definition": "The crystal's (0 0 0 1) planes, whose normal is z, are sheared evenly towards [1 -1 0 0], which is x, with its atoms and the other five stresses relaxed. The pressure, which is negative in tension, is applied first and kept. Strains are from that state, and stresses are beyond it. The ideal strength is the first peak of the true stress against the engineering strain, along a path that keeps the cell's periodicity and the symmetry that the load leaves. It is an upper bound for a crystal with no defects, and real ones usually fail far below it.", "method": "r²SCAN, PBEsol and RPBE each relaxed the crystal and followed its own path, in VASP 6.6.1 (a patched build), in a cell of 2 atoms with 9,261 k-points and Methfessel–Paxton smearing of 0.2 eV. All values are from plane waves to 600 eV and the PAW datasets W_sv_GW and C_GW_new. Stresses were corrected for the basis's Pulay stress. An optimiser of ours relaxed whatever the load's symmetry leaves free, until what was left should change the stress by about 1% or 0.02 GPa, though a point, even the peak, can be some 6% high where the crystal is about to give way. The highest point was then nudged, within that symmetry, and relaxed again more tightly. A fall of under 2% or 0.12 GPa isn't counted as a peak. The peak is the highest calculated point, so its strain can be off by half a step, and its stress can be about 2% low. The runs had no spin, and at the highest stress a start from parallel moments found no lower state. r²SCAN's path was tested near its highest stress, and further back if it was unstable there. The test took the phonons by finite displacements (Phonopy), at the 16 wavevectors of a supercell of 32 atoms with 192 k-points, and long waves in every direction from the elastic constants under that stress. It misses instabilities at other wavevectors, and any that has healed by that strain. Wavevectors are in the conventional cell's reciprocal vectors. There is no spin–orbit coupling, zero-point motion or temperature.", "known_errors": "Values of this sort haven't been checked against measurements. In a sample of cases, a finer k-mesh with less smearing moved most peaks by under 1%, but several metals' by up to 7%. Where a curve pauses, the mesh can also decide whether that pause counts as the first peak, and so change the value severalfold. Single points in a second code, our DFT code, on the same structures gave most peak stresses within 2%, and all over 1 GPa within 6%. A metal's first slope is less certain than its peak. ", "peak_stress_GPa": {"r2SCAN": 39.3, "PBEsol": 39.6, "RPBE": 35.8}, "agreement": "The methods span 3.8 GPa, or 10% of their mean size.", "strain_at_the_peak_percent": {"r2SCAN": 15.7, "PBEsol": 15.8, "RPBE": 15.7}, "how_the_path_ends": {"r2SCAN, PBEsol and RPBE": "The stress passes through a smooth peak."}, "earlier_instability": "In r²SCAN no tested phonon or long wave is clearly unstable at a strain of 14.0%, where the stress is 98% of its highest.", "unstrained_crystal": {"space_group": "P-6m2 (187)", "conventional_cell_to_which_the_indices_refer": {"r2SCAN": {"a_ang": 2.892, "c_ang": 2.821, "gamma": 120.0}, "PBEsol": {"a_ang": 2.88, "c_ang": 2.813, "gamma": 120.0}, "RPBE": {"a_ang": 2.912, "c_ang": 2.841, "gamma": 120.0}}, "structure_r2SCAN": {"cell_ang": [[2.504, 1.446, 0.0], [-2.504, 1.446, 0.0], [0.0, 0.0, 2.821]], "atoms_ang": ["W 0.000 0.000 0.000", "C -0.835 1.446 1.410"]}}, "path_r2SCAN": {"columns": ["strain_percent", "stress_GPa", "enthalpy_meV_per_atom", "volume_change_percent", "strain_along_z_percent", "the_W–C_bond_that_stretches_most_ang"], "rows": ["0.0 | 0.0 | 0.0 | 0.0 | 0.0 | 2.186", "1.4 | 4.71 | 2.1 | 0.0 | 0.0 | 2.201", "3.5 | 11.7 | 13.1 | 0.1 | 0.0 | 2.226", "7.0 | 22.7 | 51.6 | 0.3 | 0.2 | 2.273", "10.5 | 32.2 | 113.2 | 0.8 | 0.4 | 2.331", "12.2 | 35.8 | 150.9 | 1.0 | 0.6 | 2.371", "14.0 | 38.7 | 192.3 | 1.3 | 0.7 | 2.41", "15.7 | 39.3 | 232.6 | 1.7 | 0.8 | 2.464", "17.5 | 38.5 | 277.1 | 2.1 | 1.0 | 2.527", "21.0 | 35.1 | 355.9 | 3.0 | 1.2 | 2.643"]}, "tests_of_stability_r2SCAN": {"columns": ["strain_percent", "lowest_phonon", "stiffness_of_the_softest_long_wave_GPa"], "rows": ["14.0 | 4.09 THz at q = (0, 0, 0.5) | 82.6"]}, "path_PBEsol_strain_percent_and_stress_GPa": "0.0 0.0; 1.4 4.75; 3.5 11.8; 7.0 22.9; 10.5 32.6; 14.0 38.6; 15.8 39.6; 17.5 39.0; 21.0 35.4", "path_RPBE_strain_percent_and_stress_GPa": "0.0 0.0; 1.4 4.35; 3.5 10.8; 7.0 21.0; 10.5 29.7; 12.2 32.9; 14.0 35.2; 15.7 35.8; 17.5 35.0; 21.0 31.6", "at_the_highest_stress_r2SCAN": {"space_group": "Cm (8)", "stresses_xx_yy_zz_yz_xz_xy_GPa_tension_positive": [-0.03, -0.07, 0.0, 0.0, 39.3, 0.0], "bonds_in_the_cell_with_their_lengths_unstrained_and_here_ang": ["1 W–C: 2.19 to 2.46", "2 W–C: 2.19 to 2.23", "2 W–C: 2.19 to 2.13", "1 W–C: 2.19 to 2.06"], "structure": {"cell_ang": [[2.524, 1.446, 0.0], [-2.524, 1.446, 0.0], [0.442, 0.0, 2.844]], "atoms_ang": ["W -0.038 0.000 -0.023", "C -0.583 1.446 1.445"]}}, "run_times": ["r²SCAN relaxation of the crystal, in VASP, 2 runs (2 atoms): 114 to 256 s each on 16 vCPUs (AMD EPYC).", "r²SCAN relaxations along the path, in VASP, 2 runs (2 atoms): 853 to 1,353 s each on 16 vCPUs (AMD EPYC).", "r²SCAN single point at the peak, and a trial of moments, in VASP (2 atoms): 495 s on 16 vCPUs (Intel Xeon).", "r²SCAN phonons and stiffness of the unstrained crystal, in VASP (32 atoms): 1,684 s on 32 vCPUs (Intel Xeon).", "r²SCAN phonons and stiffness of the strained crystal, in VASP (32 atoms): 8,491 s on 32 vCPUs (AMD EPYC).", "PBEsol relaxation of the crystal, in VASP (2 atoms): 80 s on 16 vCPUs (AMD EPYC).", "PBEsol relaxations along the path, in VASP (2 atoms): 1,074 s on 16 vCPUs (AMD EPYC).", "RPBE relaxation of the crystal, in VASP (2 atoms): 58 s on 16 vCPUs (AMD EPYC).", "RPBE relaxations along the path, in VASP (2 atoms): 686 s on 16 vCPUs (AMD EPYC)."]}